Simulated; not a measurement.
{"material": "P2₁3 RuSi(110) on F-43m BP(110)", "family": "junctions of semiconductors and insulators", "design": {"substrate": "BP", "film": "RuSi", "fit": 1}, "method": "One abrupt interface between two stoichiometric slabs in vacuum, at 0 K, with the film strained to the substrate. Indices are on the axes of each space group's standard setting. Each crystal was relaxed beforehand in r²SCAN+rVV10 in VASP. The learned potential PET-MAD ranked its faces and endings, and with D3 chose the arrangement, and but for magnetic metals and some other magnets set the film's thinning and inner displacements and each slab's far face, which DFT holds as they are. r²SCAN+rVV10 in our DFT code (PAW, 480 eV, dipole correction) relaxed up to 6 Å on each side of the interface, and the same atoms of each slab alone, for up to three pairs of endings. The values are those of the pair with the highest work of separation less the cost of its two cuts, which is the potential's less what the bare slabs gain in DFT. Band edges are those of the unstrained bulk crystals in HSE06, plus any spin–orbit shift from r²SCAN in VASP, lined up by the atoms' potentials in each slab's middle, and followed to the interface along any field there.", "check_against_measurements": {"summary": "The valence offsets were compared with published measurements on 103 pairs, whatever face was measured, and the conduction offsets on 40, many of them derived from measured gaps. They were 0.91 and 0.93 eV off (root mean square). Half of the valence offsets were within 0.38 eV, but 19 missed by over 1 eV, and the worst by 3.9 eV. Sorted afterwards, those with a face that is said to be made neutral by a partly filled plane, or with a warning of a field, did no better than predicting no change, and those with a gap of over 6 eV were about 1.2 eV off. The work and the dipole are unchecked. About a fifth of the library was added after this comparison: most of its magnets, ordered alloys and semimetals, every crystal of over 24 atoms, and those with Pr, Nd or a noble gas.", "properties": {"valence offset": {"bar": "missed, with a mean error in a change of 0.92 eV, against a bar of 0.35 and 1.76 for predicting no change", "least_change_taken_as_resolved": "0.95 eV"}, "conduction offset": {"bar": "missed, with a mean error in a change of 0.70 eV, against a bar of 0.35 and 1.42 for predicting no change", "least_change_taken_as_resolved": "0.95 eV"}}}, "known_limit": "Our DFT code often warns that a k-mesh, which is shifted off Γ, lacks the crystal's symmetry. For 107 bulk crystals with that warning, the HSE06 gaps were within 0.1 eV of VASP's. Its effect on the slabs is untested.", "warnings": ["Nothing tests how far the two crystals would react in time, or whether this interface could be grown. Other faces, endings or oxygen contents can give very different values."], "caution": "Some of these results are doubtful; see the notes after them.", "substrate": {"formula": "BP", "space_group": "F-43m", "lattice_lengths_A": [4.527, 4.527, 4.527], "face": "(110)", "cells_in_the_ending": 1, "outer_planes_before_relaxing": "BP, BP at 1.6 Å", "on_the_relaxed_bare_face": "each element's outermost atom lies at a depth of 0.0 Å for P and 0.5 Å for B", "hse06_gap_eV": 1.95, "r2scan_rvv10_gap_without_spin_orbit_coupling_eV": 1.38, "spin_orbit_coupling_included": false, "bare_ionisation_energy_eV": 6.09, "bare_electron_affinity_eV": 4.14}, "film": {"formula": "RuSi", "space_group": "P2_13", "lattice_lengths_A": [4.701, 4.701, 4.701], "face": "(110)", "cells_in_the_ending": 1, "outer_planes_before_relaxing": "Si, RuSi at 0.6 Å, Ru₂ at 1.4 Å, RuSi at 2.2 Å", "on_the_relaxed_bare_face": "each element's outermost atom lies at a depth of 0.0 Å for Si and 0.6 Å for Ru", "note": "The lattice lengths are the unstrained crystal's, and the bare levels the strained film's.", "hse06_gap_eV": 0.7, "r2scan_rvv10_gap_without_spin_orbit_coupling_eV": 0.3, "spin_orbit_coupling_included": true, "bare_ionisation_energy_eV": 5.57, "bare_electron_affinity_eV": 4.87}, "fit": "1 cell of RuSi(110) on 2 of BP(110), with [001] along [001], in 29.0 Å² and 112 atoms; the film is strained by −3.7% and −3.7% in the plane and +3.2% along its normal", "values": {"valence_offset_eV": 0.84, "conduction_offset_eV": -0.41, "work_of_separation_J_per_m2": 2.53, "shortest_distance_across_A": 1.99, "interface_dipole_eV": 0.32, "alignment": "straddling (type I), with the lower conduction edge in RuSi and the higher valence edge in RuSi"}, "standard_errors": {}, "definitions": {"valence_offset_eV": "The film's valence edge less the substrate's.", "conduction_offset_eV": "The film's conduction edge less the substrate's.", "work_of_separation_J_per_m2": "The energy to part the interface into two relaxed slabs, with the film still strained.", "shortest_distance_across_A": "The shortest distance between an atom of the substrate and one of the film.", "interface_dipole_eV": "How far joining raises the film's levels against the substrate's, from where a common vacuum level puts them."}, "search": ["the learned potential PET-MAD, with D3's dispersion, relaxed 32 placings, and has a work of separation of 2.84 J/m² for this one", "BP ends, before relaxing and in one cell of its face, in BP, BP at 1.6 Å", "RuSi ends, before relaxing and in one cell of its face, in Si, RuSi at 0.6 Å, Ru₂ at 1.4 Å, RuSi at 2.2 Å", "RuSi is chiral, and the search may have laid it in either hand"], "other_endings": [], "bonding": "shortest distance across 1.99 Å (Si–B, the film's atom first); contacts within 1.17 times their covalent radii and 0.7 Å of both atoms' shortest: Si–B 3.5 per nm² at 1.99 Å, Ru–P 10.4 per nm² at 2.26–2.89 Å, Ru–B 6.9 per nm² at 2.31–2.42 Å", "structure": {"cell_A": [[0.0, 4.527, 0.0], [-6.402, 0.0, 0.0], [0.0, 0.0, 60.48]], "symbols": "B P B P B P B P B P B P B P B P B P B P B P B P B P B P B P B P B P B P B P B P B P B P B P B P B P B P B P B P Si Ru Si Ru Ru Ru Si Si Si Ru Si Ru Ru Ru Si Si Si Ru Si Ru Ru Ru Si Si Si Ru Si Ru Ru Ru Si Si Si Ru Si Ru Ru Ru Si Si Si Ru Si Ru Ru Ru Si Si Si Ru Si Ru Ru Ru Si Si", "substrate_atoms": 56, "positions_from_the_learned_potential_A": [[-1.6, 2.03, 8.01], [-3.2, 1.09, 7.54], [-3.2, 0.0, 9.26], [-1.6, 3.43, 9.28], [-1.6, 2.26, 10.89], [-3.2, 1.13, 10.88], [-3.2, 0.0, 12.48], [-1.6, 3.4, 12.48], [-1.6, 2.26, 14.08], [-3.2, 1.13, 14.08], [-3.2, 0.0, 15.68], [-1.6, 3.4, 15.68], [-1.6, 2.26, 17.28], [-3.2, 1.13, 17.28], [-3.2, 0.0, 18.89], [-1.6, 3.4, 18.89], [-1.6, 2.26, 20.49], [-3.2, 1.13, 20.49], [-3.2, 0.0, 22.09], [-1.6, 3.4, 22.09], [-1.6, 2.26, 23.69], [-3.2, 1.13, 23.69], [-3.2, 0.0, 25.31], [-1.6, 3.4, 25.3], [-1.61, 2.27, 26.92], [-3.18, 1.14, 26.92], [-3.21, 0.02, 28.51], [-1.66, 3.37, 28.59], [-4.8, 2.03, 8.01], [-6.4, 1.09, 7.54], [-6.4, 0.0, 9.26], [-4.8, 3.43, 9.28], [-4.8, 2.26, 10.89], [-6.4, 1.13, 10.88], [0.0, 0.0, 12.48], [-4.8, 3.4, 12.48], [-4.8, 2.26, 14.08], [0.0, 1.13, 14.08], [0.0, 0.0, 15.68], [-4.8, 3.4, 15.68], [-4.8, 2.26, 17.28], [0.0, 1.13, 17.28], [0.0, 0.0, 18.89], [-4.8, 3.4, 18.89], [-4.8, 2.26, 20.49], [0.0, 1.13, 20.49], [0.0, 0.0, 22.09], [-4.8, 3.4, 22.09], [-4.8, 2.26, 23.67], [-0.0, 1.14, 23.67], [-0.01, 4.52, 25.25], [-4.8, 3.39, 25.26], [-4.81, 2.22, 26.83], [-0.03, 1.14, 26.83], [-0.06, 4.5, 28.33], [-4.78, 3.48, 28.28], [-5.07, 3.6, 52.94], [-5.65, 1.32, 52.41], [-1.17, 4.48, 52.36], [-1.7, 2.25, 51.66], [-3.39, 4.51, 51.49], [-5.88, 3.55, 50.65], [-3.92, 2.19, 50.85], [-0.15, 1.35, 50.11], [-1.82, 3.63, 49.66], [-2.49, 1.32, 49.04], [-4.38, 4.47, 49.06], [-4.97, 2.31, 48.24], [-0.19, 0.04, 48.1], [-2.66, 3.56, 47.31], [-0.76, 2.21, 47.3], [-3.39, 1.37, 46.73], [-5.0, 3.63, 46.22], [-5.71, 1.3, 45.63], [-1.21, 4.48, 45.64], [-1.78, 2.33, 44.81], [-3.39, 0.06, 44.7], [-5.86, 3.56, 43.88], [-3.96, 2.21, 43.87], [-0.19, 1.37, 43.29], [-1.8, 3.63, 42.79], [-2.51, 1.3, 42.2], [-4.41, 4.48, 42.21], [-4.98, 2.33, 41.38], [-0.19, 0.06, 41.27], [-2.66, 3.56, 40.45], [-0.76, 2.21, 40.44], [-3.39, 1.37, 39.86], [-5.0, 3.63, 39.35], [-5.71, 1.3, 38.77], [-1.21, 4.48, 38.77], [-1.78, 2.33, 37.95], [-3.39, 0.06, 37.84], [-5.86, 3.56, 37.01], [-3.96, 2.21, 37.01], [-0.19, 1.37, 36.43], [-1.8, 3.63, 35.92], [-2.51, 1.3, 35.33], [-4.41, 4.48, 35.34], [-4.97, 2.32, 34.57], [-0.2, 0.05, 34.42], [-2.68, 3.56, 33.55], [-0.76, 2.24, 33.66], [-3.37, 1.36, 32.98], [-4.98, 3.66, 32.58], [-5.75, 1.3, 32.01], [-1.3, 0.02, 31.86], [-1.78, 2.42, 30.9], [-3.45, 0.1, 30.88], [-5.85, 3.5, 30.27], [-3.98, 2.21, 30.35], [-0.13, 1.31, 29.8]], "relaxed_positions_A": [[-1.6, 2.03, 8.01], [-3.2, 1.09, 7.54], [-3.2, 0.0, 9.26], [-1.6, 3.43, 9.28], [-1.6, 2.26, 10.89], [-3.2, 1.13, 10.88], [-3.2, 0.0, 12.48], [-1.6, 3.4, 12.48], [-1.6, 2.26, 14.08], [-3.2, 1.13, 14.08], [-3.2, 0.0, 15.68], [-1.6, 3.4, 15.68], [-1.6, 2.26, 17.28], [-3.2, 1.13, 17.28], [-3.2, 0.0, 18.89], [-1.6, 3.4, 18.89], [-1.6, 2.26, 20.49], [-3.2, 1.13, 20.49], [-3.2, 0.0, 22.09], [-1.6, 3.4, 22.09], [-1.6, 2.27, 23.7], [-3.2, 1.13, 23.7], [-3.2, -0.0, 25.31], [-1.6, 3.4, 25.31], [-1.61, 2.27, 26.93], [-3.18, 1.14, 26.92], [-3.22, 0.03, 28.53], [-1.67, 3.37, 28.6], [-4.8, 2.03, 8.01], [-6.4, 1.09, 7.54], [-6.4, 0.0, 9.26], [-4.8, 3.43, 9.28], [-4.8, 2.26, 10.89], [-6.4, 1.13, 10.88], [0.0, 0.0, 12.48], [-4.8, 3.4, 12.48], [-4.8, 2.26, 14.08], [0.0, 1.13, 14.08], [0.0, 0.0, 15.68], [-4.8, 3.4, 15.68], [-4.8, 2.26, 17.28], [0.0, 1.13, 17.28], [0.0, 0.0, 18.89], [-4.8, 3.4, 18.89], [-4.8, 2.26, 20.49], [0.0, 1.13, 20.49], [0.0, 0.0, 22.09], [-4.8, 3.4, 22.09], [-4.8, 2.26, 23.68], [-0.0, 1.13, 23.68], [-0.01, 4.53, 25.27], [-4.8, 3.4, 25.27], [-4.8, 2.23, 26.84], [-0.02, 1.14, 26.86], [-0.07, 4.47, 28.37], [-4.78, 3.5, 28.27], [-5.0, 3.56, 52.99], [-5.58, 1.29, 52.46], [-1.1, 4.45, 52.41], [-1.63, 2.22, 51.71], [-3.32, 4.48, 51.54], [-5.81, 3.51, 50.7], [-3.85, 2.16, 50.9], [-0.08, 1.31, 50.17], [-1.75, 3.59, 49.71], [-2.42, 1.29, 49.09], [-4.31, 4.44, 49.11], [-4.9, 2.28, 48.29], [-0.12, 0.01, 48.15], [-2.59, 3.53, 47.36], [-0.68, 2.18, 47.36], [-3.32, 1.33, 46.78], [-4.93, 3.6, 46.27], [-5.64, 1.27, 45.68], [-1.14, 4.45, 45.69], [-1.71, 2.29, 44.86], [-3.32, 0.03, 44.75], [-5.79, 3.53, 43.93], [-3.89, 2.18, 43.92], [-0.11, 1.33, 43.35], [-1.73, 3.6, 42.84], [-2.44, 1.27, 42.25], [-4.34, 4.45, 42.26], [-4.91, 2.29, 41.43], [-0.12, 0.03, 41.32], [-2.59, 3.53, 40.5], [-0.68, 2.18, 40.49], [-3.32, 1.33, 39.91], [-4.93, 3.6, 39.4], [-5.64, 1.27, 38.82], [-1.14, 4.45, 38.83], [-1.71, 2.29, 38.0], [-3.32, 0.03, 37.89], [-5.79, 3.53, 37.07], [-3.89, 2.18, 37.06], [-0.11, 1.33, 36.48], [-1.73, 3.6, 35.97], [-2.44, 1.27, 35.38], [-4.34, 4.45, 35.39], [-4.89, 2.3, 34.59], [-0.12, 0.03, 34.48], [-2.59, 3.54, 33.61], [-0.69, 2.2, 33.69], [-3.29, 1.34, 33.03], [-4.89, 3.63, 32.6], [-5.66, 1.27, 32.06], [-1.2, -0.03, 31.91], [-1.72, 2.39, 30.95], [-3.36, 0.06, 30.95], [-5.74, 3.45, 30.32], [-3.9, 2.13, 30.33], [-0.06, 1.28, 29.85]], "largest_force_eV_per_A": 0.015}, "notes_on_the_results": {"warnings": ["Alone, the slab of RuSi has states deep in its gap, as a face that isn't fully reconstructed does. Its bare levels, the dipole and the work may therefore be far from a real surface's, and so may the line-up where the crystals hardly bond.", "The joined cell has next to no gap in r²SCAN, so the offsets depend on how the states there are filled."]}, "run_times": ["structure search with the learned potential PET-MAD and D3 (112 atoms): 200 s on 16 vCPUs (Intel Xeon).", "r²SCAN+rVV10 potentials and edges of a bulk crystal in our DFT code, 2 runs (2 to 8 atoms): 6 s each on 16 vCPUs (AMD EPYC, Intel Xeon).", "HSE06 band edges of a bulk crystal in our DFT code, 2 runs (2 to 8 atoms): 7 to 9 s each on 16 vCPUs (AMD EPYC, Intel Xeon).", "r²SCAN+rVV10 relaxation of a slab in our DFT code, 3 runs (56 to 112 atoms): 68 to 559 s each on 16 vCPUs (Intel Xeon).", "r²SCAN+rVV10 single point of a slab in our DFT code, 3 runs (56 to 112 atoms): 20 to 188 s each on 16 vCPUs (Intel Xeon)."]}